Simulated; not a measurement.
{"material": "I4/mmm Mn₂Au(001) on Pnnm OsSb₂(101)", "family": "metals on semiconductors and insulators", "design": {"substrate": "OsSb2", "film": "Mn2Au", "fit": 1}, "method": "One abrupt interface between two stoichiometric slabs in vacuum, at 0 K, with the film strained to the substrate. Indices are on the axes of each space group's standard setting. Each crystal was relaxed beforehand in r²SCAN+rVV10 in VASP. The learned potential PET-MAD ranked its faces and endings, and with D3 chose the arrangement, and but for magnetic metals and some other magnets set the film's thinning and inner displacements and each slab's far face, which DFT holds as they are. r²SCAN+rVV10 in our DFT code (PAW, 480 eV, dipole correction) relaxed up to 6 Å on each side of the interface, and the same atoms of each slab alone, for up to three pairs of endings. The values are those of the pair with the highest work of separation less the cost of its two cuts, which is the potential's less what the bare slabs gain in DFT. Band edges are those of the unstrained bulk crystals in HSE06, plus any spin–orbit shift from r²SCAN in VASP, lined up by the atoms' potentials in each slab's middle, and followed to the interface along any field there.", "check_against_measurements": {"summary": "The barriers were compared with published measurements on 249 pairs, whatever face was measured and with a pair's two barriers related by its measured gap, and were 0.45 eV off for electrons and 0.53 for holes (root mean square), with the largest misses on wide gaps. Their differences between two substrates under one metal beat predicting none, though for electrons only narrowly without the gaps of over 5 eV, but those between two metals on one substrate didn't: they were 0.44 eV off against 0.38, though 70% of those measured at 0.2 eV or more had the right sign. The works were compared with those of 62 pairs, mostly from liquid drops on ceramics or glass and then raised by 28% (the median by which the solid metals' calculated surface energies exceed their liquids' measured surface tensions), and were 0.76 J/m² too high on average, most of all on nitrides, SiC and diamond, and their differences were worse than predicting none (1.04 against 0.54 J/m²). The dipole is unchecked. Where two metals' barriers were calculated to differ by 0.65 eV or more, the measured difference was typically a third of that, so a ranking of metals is the calculation's, and may not hold in real contacts. The 25 electron barriers that were calculated at 0.6 eV or less, with 1.5 eV or more for holes, were 0.5 eV too low on average. About a fifth of the library was added after this comparison: most of its magnets, ordered alloys and semimetals, every crystal of over 24 atoms, and those with Pr, Nd or a noble gas. Eleven electron barriers with those metals, seven of them Cr's, were then 0.77 eV off, or 0.43 without Cr on BN, which was 2.2 eV too low. Three more were stopped unfinished.", "properties": {"electron barrier": {"bar": "missed, with an error in a change of substrate of 0.63 eV, against a bar of 0.40 and 1.31 for predicting no change", "least_change_taken_as_resolved": "0.65 eV"}, "hole barrier": {"bar": "missed, with an error in a change of substrate of 0.80 eV, against a bar of 0.40 and 1.71 for predicting no change", "least_change_taken_as_resolved": "0.8 eV"}}, "failed": {"a barrier's change between two metals on one substrate": "an error of 0.44 eV, against a bar of 0.40 and 0.38 for predicting no change", "work of separation": "an error in a change of 1.04 J/m², against a bar of 0.45 and 0.54 for predicting no change"}}, "known_limit": "Against measurements of liquid metals on crystals with a gap, this method's works of separation did worse than predicting no change. They are those of ideal, clean faces, and can be many times the measured ones, above all on diamond, SiC and nitrides.", "warnings": ["r²SCAN often makes a magnetic metal's moments too large, as it may Mn₂Au's.", "Nothing tests how far the two crystals would react in time, or whether this interface could be grown. Other faces, endings or oxygen contents can give very different values."], "caution": "Some of these results are doubtful; see the notes after them.", "substrate": {"formula": "OsSb2", "space_group": "Pnnm", "lattice_lengths_A": [5.95, 6.703, 3.226], "face": "(101)", "cells_in_the_ending": 1, "outer_planes_before_relaxing": "Sb₂, Os₂ at 0.5 Å, Sb₂ at 1.0 Å, Sb₂ at 2.8 Å", "on_the_relaxed_bare_face": "each element's outermost atom lies at a depth of 0.0 Å for Sb and 0.6 Å for Os", "hse06_gap_eV": 0.88, "r2scan_rvv10_gap_without_spin_orbit_coupling_eV": 0.51, "spin_orbit_coupling_included": true, "bare_ionisation_energy_eV": 5.03, "bare_electron_affinity_eV": 4.15}, "film": {"formula": "Mn2Au", "space_group": "I4/mmm", "lattice_lengths_A": [3.306, 3.306, 8.453], "face": "(001)", "cells_in_the_ending": 1, "outer_planes_before_relaxing": "Mn, Mn at 1.4 Å, Au at 2.8 Å", "on_the_relaxed_bare_face": "each element's outermost atom lies at a depth of 0.0 Å for Mn and 2.8 Å for Au", "space_group_note": "The group is that without the spins. The cell was relaxed in a magnetic order of lower symmetry.", "note": "The lattice lengths are the unstrained crystal's, and the bare levels the strained film's.", "bare_work_function_eV": 3.97}, "fit": "4 cells of Mn₂Au(001) on 1 of OsSb₂(101), with [100] along [010], in 45.4 Å² and 84 atoms; the film is strained by +2.4% and +1.4% in the plane and −2.1% along its normal", "values": {"electron_barrier_eV": 0.78, "hole_barrier_eV": 0.1, "work_of_separation_J_per_m2": 2.86, "shortest_distance_across_A": 2.55, "interface_dipole_eV": -0.96}, "standard_errors": {"electron_barrier_eV": 0.2, "hole_barrier_eV": 0.2, "interface_dipole_eV": 0.2}, "definitions": {"electron_barrier_eV": "The substrate's conduction edge less the Fermi level.", "hole_barrier_eV": "The Fermi level less the substrate's valence edge.", "work_of_separation_J_per_m2": "The energy to part the interface into two relaxed slabs, with the film still strained.", "shortest_distance_across_A": "The shortest distance between an atom of the substrate and one of the film.", "interface_dipole_eV": "How far joining raises the film's levels against the substrate's, from where a common vacuum level puts them.", "standard_errors": "Rough allowances for tied endings, a field in a slab, charge in r²SCAN's bands or a semimetal's gap on the k-mesh. They aren't statistical, and leave out the method's own error."}, "search": ["the learned potential PET-MAD, with D3's dispersion, relaxed 32 placings of 2 pairs of endings, and has a work of separation of 4.21 J/m² for this one", "OsSb₂ ends, before relaxing and in one cell of its face, in Sb₂, Os₂ at 0.5 Å, Sb₂ at 1.0 Å, Sb₂ at 2.8 Å", "Mn₂Au ends, before relaxing and in one cell of its face, in Mn, Mn at 1.4 Å, Au at 2.8 Å", "the potential has no spin, and was given V in place of Mn", "in the search, magnetic Mn₂Au kept its bulk's structure throughout"], "other_endings": [], "bonding": "shortest distance across 2.55 Å (Mn–Sb, the film's atom first); contacts within 1.17 times their covalent radii and 0.7 Å of both atoms' shortest: Mn–Sb 22.0 per nm² at 2.55–3.22 Å, Mn–Os 22.0 per nm² at 2.74–3.07 Å", "magnetism": ["bulk Mn₂Au is antiferromagnetic, with 4.0 µB on Mn, which came lowest from 8 collinear starts in VASP's r²SCAN before it was relaxed, by 216 meV for each magnetic atom; longer and non-collinear orders weren't tried, and the real crystal's may differ", "in our DFT code's spheres, which differ from VASP's, its magnetic atoms nearest the interface have 3.7 to 4.0 µB on Mn, against 4.2 µB on Mn at the bare face; inside the slab they have 4.0 µB on Mn", "Mn₂Au's cells are counted as magnetic ones, and its slab's moments needn't cancel", "with spins started as in the bulk, the joined cell has −1.7 µB, and its parts −0.1"], "moments_of_the_structures_atoms_bohr_magnetons": [0.0, 0.0, 0.0, 0.0, 0.0, 0.0, -0.0, -0.0, -0.0, -0.0, -0.0, -0.0, -0.0, -0.0, -0.0, -0.0, -0.0, -0.0, -0.0, -0.0, -0.0, -0.0, -0.0, -0.0, -0.0, -0.0, -0.0, -0.0, -0.0, -0.0, -0.0, -0.0, -0.02, -0.02, -0.01, -0.01, -0.01, -0.01, -0.04, -0.04, -0.03, -0.03, -0.01, -0.0, 0.12, 0.12, -0.02, -0.02, -0.07, -4.12, 4.0, -0.01, -4.02, 4.01, 0.02, -3.94, 3.72, -0.08, -4.12, 4.0, -0.01, -4.02, 3.99, 0.0, -3.89, 3.95, -0.07, -4.12, 4.0, -0.01, -4.02, 3.99, 0.02, -3.89, 3.72, -0.08, -4.12, 4.0, -0.01, -4.02, 4.01, 0.0, -3.94, 3.95], "structure": {"cell_A": [[6.703, 0.0, 0.0], [0.0, 6.768, 0.0], [0.0, 0.0, 48.0]], "symbols": "Sb Sb Os Os Sb Sb Sb Sb Os Os Sb Sb Sb Sb Os Os Sb Sb Sb Sb Os Os Sb Sb Sb Sb Os Os Sb Sb Sb Sb Os Os Sb Sb Sb Sb Os Os Sb Sb Sb Sb Os Os Sb Sb Au Mn Mn Au Mn Mn Au Mn Mn Au Mn Mn Au Mn Mn Au Mn Mn Au Mn Mn Au Mn Mn Au Mn Mn Au Mn Mn Au Mn Mn Au Mn Mn", "substrate_atoms": 48, "positions_from_the_learned_potential_A": [[2.37, 3.09, 7.21], [0.98, 6.47, 7.22], [0.08, 4.12, 7.79], [3.26, 0.74, 7.8], [4.32, 5.11, 7.96], [5.73, 1.72, 7.97], [2.4, 1.54, 10.04], [0.95, 4.92, 10.04], [6.69, 2.47, 10.53], [3.37, 5.86, 10.52], [4.3, 3.46, 10.99], [5.76, 0.07, 10.99], [2.4, 6.74, 12.83], [0.95, 3.35, 12.83], [0.0, 0.92, 13.35], [3.35, 4.3, 13.35], [4.3, 1.87, 13.86], [5.76, 5.25, 13.86], [2.4, 5.2, 15.67], [0.95, 1.82, 15.67], [0.0, 6.15, 16.18], [3.35, 2.76, 16.18], [4.3, 0.33, 16.7], [5.76, 3.71, 16.7], [2.4, 3.66, 18.51], [0.95, 0.28, 18.51], [0.0, 4.61, 19.02], [3.35, 1.23, 19.02], [4.3, 5.56, 19.53], [5.76, 2.18, 19.53], [2.4, 2.13, 21.34], [0.95, 5.51, 21.34], [0.0, 3.07, 21.86], [3.35, 6.46, 21.86], [4.3, 4.02, 22.37], [5.76, 0.64, 22.37], [2.46, 0.59, 24.21], [0.9, 3.97, 24.2], [0.01, 1.54, 24.61], [3.34, 4.92, 24.61], [4.28, 2.5, 25.44], [5.78, 5.89, 25.43], [2.31, 4.89, 27.0], [1.05, 1.51, 27.01], [0.06, 6.06, 28.19], [3.3, 2.68, 28.19], [3.85, 0.02, 28.25], [6.2, 3.41, 28.24], [5.03, 1.56, 40.79], [3.35, 3.26, 39.39], [5.03, 1.56, 38.05], [3.35, 3.26, 36.65], [5.03, 1.56, 35.25], [0.0, 6.64, 33.91], [5.03, 1.56, 32.51], [3.35, 3.26, 31.11], [5.03, 1.56, 29.77], [1.68, 1.56, 40.79], [0.0, 3.26, 39.39], [1.68, 1.56, 38.05], [0.0, 3.26, 36.65], [1.68, 1.56, 35.25], [3.35, 6.64, 33.91], [1.68, 1.56, 32.51], [0.0, 3.26, 31.11], [1.68, 1.56, 29.77], [5.03, 4.95, 40.79], [3.35, 6.64, 39.39], [5.03, 4.95, 38.05], [3.35, 6.64, 36.65], [5.03, 4.95, 35.25], [0.0, 3.26, 33.91], [5.03, 4.95, 32.51], [3.35, 6.64, 31.11], [5.03, 4.95, 29.77], [1.68, 4.95, 40.79], [0.0, 6.64, 39.39], [1.68, 4.95, 38.05], [0.0, 6.64, 36.65], [1.68, 4.95, 35.25], [3.35, 3.26, 33.91], [1.68, 4.95, 32.51], [0.0, 6.64, 31.11], [1.68, 4.95, 29.77]], "relaxed_positions_A": [[2.37, 3.09, 7.21], [0.98, 6.47, 7.22], [0.08, 4.12, 7.79], [3.26, 0.74, 7.8], [4.32, 5.11, 7.96], [5.73, 1.72, 7.97], [2.4, 1.54, 10.04], [0.95, 4.92, 10.04], [6.69, 2.47, 10.53], [3.37, 5.86, 10.52], [4.3, 3.46, 10.99], [5.76, 0.07, 10.99], [2.4, 6.74, 12.83], [0.95, 3.35, 12.83], [0.0, 0.92, 13.35], [3.35, 4.3, 13.35], [4.3, 1.87, 13.86], [5.76, 5.25, 13.86], [2.4, 5.2, 15.67], [0.95, 1.82, 15.67], [0.0, 6.15, 16.18], [3.35, 2.76, 16.18], [4.3, 0.33, 16.7], [5.76, 3.71, 16.7], [2.4, 3.66, 18.51], [0.95, 0.28, 18.51], [0.0, 4.61, 19.02], [3.35, 1.23, 19.02], [4.3, 5.56, 19.53], [5.76, 2.18, 19.53], [2.4, 2.13, 21.34], [0.95, 5.51, 21.34], [0.0, 3.07, 21.86], [3.35, 6.46, 21.86], [4.3, 4.02, 22.37], [5.76, 0.64, 22.37], [2.41, 0.54, 24.19], [0.94, 3.93, 24.19], [0.01, 1.54, 24.62], [3.34, 4.92, 24.62], [4.27, 2.49, 25.37], [5.79, 5.88, 25.37], [2.35, 4.84, 27.06], [1.0, 1.46, 27.06], [0.02, 5.94, 28.18], [3.33, 2.56, 28.18], [4.14, 0.01, 28.02], [5.92, 3.39, 28.03], [5.03, 1.2, 40.79], [3.35, 2.9, 39.4], [5.03, 1.2, 38.05], [3.35, 2.9, 36.65], [5.03, 1.2, 35.26], [0.01, 6.23, 33.87], [5.09, 1.2, 32.52], [3.34, 2.77, 31.0], [5.32, 1.33, 29.86], [1.68, 1.2, 40.79], [-0.0, 2.9, 39.4], [1.68, 1.2, 38.05], [-0.0, 2.9, 36.65], [1.68, 1.2, 35.26], [3.34, 6.32, 33.88], [1.6, 1.2, 32.48], [0.01, 3.01, 31.11], [1.59, 1.08, 29.68], [5.03, 4.59, 40.79], [3.35, 6.28, 39.4], [5.03, 4.59, 38.05], [3.35, 6.28, 36.65], [5.03, 4.59, 35.26], [0.01, 2.94, 33.88], [4.96, 4.59, 32.52], [3.34, 6.4, 31.11], [4.74, 4.71, 29.86], [1.68, 4.59, 40.79], [-0.0, 6.28, 39.4], [1.68, 4.59, 38.05], [-0.0, 6.28, 36.65], [1.68, 4.59, 35.26], [3.34, 2.85, 33.87], [1.75, 4.58, 32.48], [0.01, 6.15, 31.0], [1.76, 4.46, 29.68]], "largest_force_eV_per_A": 0.069}, "notes_on_the_results": {"warnings": ["Alone, the slab of OsSb₂ has states deep in its gap, as a face that isn't fully reconstructed does. Its bare levels, the dipole and the work may therefore be far from a real surface's, and so may the line-up where the crystals hardly bond.", "The Fermi level has reached r²SCAN's own valence band, whose carriers hold it back, so the barriers are less sure. The edges are read just behind the relaxed atoms."]}, "run_times": ["structure search with the learned potential PET-MAD and D3 (84 atoms): 158 s on 16 vCPUs (AMD EPYC).", "r²SCAN+rVV10 potentials and edges of a bulk crystal in our DFT code (6 atoms): 4 s on 16 vCPUs (AMD EPYC).", "HSE06 band edges of a bulk crystal in our DFT code (6 atoms): 11 s on 16 vCPUs (AMD EPYC).", "r²SCAN+rVV10 relaxation of a slab in our DFT code, 3 runs (36 to 84 atoms): 128 to 2,044 s each on 16 vCPUs (AMD EPYC).", "r²SCAN+rVV10 single point of a slab in our DFT code (84 atoms): 352 s on 60 vCPUs (Intel Xeon).", "r²SCAN+rVV10 single point of a slab in our DFT code, 2 runs (36 to 48 atoms): 70 to 86 s each on 16 vCPUs (AMD EPYC)."]}